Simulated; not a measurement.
{"title": "Te (adatom) + Si (top layer) → Te (top layer) + Si (adatom), on Si(001)-2×1, strained by −1.5% in its plane", "sort": "incorporation of an adatom", "process": "epitaxy on Si from the vapour, or its doping, pretreatment or contamination", "equation": "Te (adatom) + Si (top layer) → Te (top layer) + Si (adatom)", "surface": "Si(001)-2×1, strained by −1.5% in its plane: rows of dimers, eight to a cell. It is clean.", "series": [{"series": "incorporation of an adatom, as the strain changes (dopant: Te; crystal: Si; face: (001)-2×1; cover: none)", "what_changes": "the strain", "here": "strained by −1.5% in its plane"}, {"series": "incorporation of an adatom, as the dopant changes (crystal: Si; face: (001)-2×1; cover: none; strain: strained by −1.5% in its plane)", "what_changes": "the dopant", "here": "Te"}], "method": {"slab": "The slab has 7 atomic layers, and was built, before its strain, at the bulk's r²SCAN+rVV10 lattice constants. Its lowest two layers are held, as is the underside's ending of H. The top's reconstruction and cover were chosen, and weren't tested against others. For this record DFT relaxed all but the 64 held atoms of the slab's 145 (Si₁₁₂H₃₂Te), in a periodic cell of 15.14 by 15.14 Å at 90° (2.29 nm²) that is 25 Å high.", "dft": "Plane-wave PAW DFT in our DFT code, with a cutoff of 510 eV (around which the plane waves fade out), the single k-point (0.25, 0.25), Gaussian smearing of 0.02 eV and a dipole correction. Structures were converged on r²SCAN+rVV10's own forces, to 0.03 eV/Å unless a doubt says otherwise, by our optimiser, in which a learned potential only chooses the next point. Each energy is then a single point with a search for lower electronic states, magnetic ones included. The values in HSE06-D3(BJ), rev-vdW-DF2 and RPBE are such single points on r²SCAN+rVV10's structures, and not those methods' own minima or saddles. RPBE has no dispersion term, so can put a state that dispersion binds, as it does a large adsorbed molecule, far too high.", "search": "Where a state's sites or forms were searched, that was done with the potential PET-MAD (PET-MAD-S 1.6, learned from r²SCAN without spin), with D3(BJ) added. DFT relaxed the lowest few, and its lowest is given, passing over any that were seen to have split or swapped atoms. A lower form may exist."}, "known_errors": ["This sort of energy hasn't been checked against measurements.", "On our structures, mostly of non-metals, VASP's single points repeated 133 of r²SCAN+rVV10's barriers to 0.008 eV on average (1% of their mean size), and 159 reaction energies to 0.012 eV (1%). A finer k-mesh moved such values by under 0.01 eV on average (under 1%), and by 0.17 eV at most.", "Energies are electronic ones, extrapolated to no smearing, with no zero-point, thermal or entropy terms and no spin–orbit coupling. They hold for this slab and coverage, and the slab's size wasn't varied for this case."], "values": [{"quantity": "incorporation energy", "definition": "The change in energy as an adatom of Te and one Si atom of the top layer swap roles, which is negative where that is favoured. Each adatom is in the lowest place that was found near the site, other than those in which it enters the lattice, which can be lower. No path between the two was calculated.", "eV": {"r²SCAN+rVV10": 0.34, "HSE06-D3(BJ)": 0.3, "rev-vdW-DF2": 0.25, "RPBE": 0.41}, "agreement": "The slab's 3 methods with dispersion agree on the sign, and span 0.09 eV, or 26% of r²SCAN+rVV10's value. RPBE, without dispersion, has the same sign as r²SCAN+rVV10."}], "notes": ["HSE06-D3(BJ)'s values are less sure, since the program warned of the state “Te as an adatom” and the state “Te in the top layer, and the Si atom that it displaced as an adatom nearby” (dispersion reference change)."], "states": {"about": "All of these are r²SCAN+rVV10's, unless a key names another method. An atom's number is its place in the cell, and a bonded neighbour is any atom within about 1.3 times the sum of the covalent radii, which at a saddle can be a mere contact. Bader's charges are left out where their basins were doubtful, and on a slab with covalent bonds between like atoms, where their signs can mislead. Löwdin's are on another scale, and are too positive by the electrons that their orbitals miss, as their mean shows. A slab's gap and edges are those of the whole thin slab at its k-points, surface states and underside included, so they aren't the material's own. Those points omit Γ, so they can overstate even the slab's gap, and serve only to compare states. The dipole is the whole cell's, and is positive where its positive end is on top.", "each": [{"state": "Te as an adatom", "formula": "Si₁₁₂H₃₂Te", "forms_relaxed_by_dft": 5, "bonded_neighbours_Å": {"Te145": "Si16 2.51, Si15 2.54", "Si11": "Si12 2.33, Si27 2.38, Si23 2.38"}, "loewdin_charges_e": {"Te145": 0.0, "Si11": -0.11, "mean of all atoms": 0.04}, "gap_eV": {"r²SCAN+rVV10": 0.78, "HSE06-D3(BJ)": 1.17}, "band_edges_from_the_vacuum_eV": {"r²SCAN+rVV10": {"highest_filled": -5.38, "lowest_empty": -4.6}, "HSE06-D3(BJ)": {"highest_filled": -5.56, "lowest_empty": -4.39}}, "dipole_e_Å": -0.25, "positions_Å": "Si11 8.09 7.57 15.42; Si12 10.30 7.52 14.67; Si15 8.21 11.36 14.93; Si16 10.55 11.36 14.96; Si23 7.66 5.79 13.90; Si27 7.67 9.34 13.89; Te145 9.40 11.36 17.18"}, {"state": "Te in the top layer, and the Si atom that it displaced as an adatom nearby", "formula": "Si₁₁₂H₃₂Te", "forms_relaxed_by_dft": 8, "bonded_neighbours_Å": {"Si145": "Si12 2.34, Si16 2.35, Si28 2.41", "Te11": "Si23 2.60, Si27 2.62, Si12 2.68"}, "loewdin_charges_e": {"Si145": 0.01, "Te11": 0.23, "mean of all atoms": 0.04}, "gap_eV": {"r²SCAN+rVV10": 0.73, "HSE06-D3(BJ)": 1.11}, "band_edges_from_the_vacuum_eV": {"r²SCAN+rVV10": {"highest_filled": -5.31, "lowest_empty": -4.59}, "HSE06-D3(BJ)": {"highest_filled": -5.48, "lowest_empty": -4.37}}, "dipole_e_Å": -0.27, "positions_Å": "Te11 8.01 7.58 15.35; Si12 10.67 7.74 15.17; Si16 10.42 11.22 15.09; Si23 7.68 5.51 13.82; Si27 7.64 9.67 13.82; Si28 11.32 9.46 13.65; Si145 11.85 9.59 15.99"}]}, "run_times": ["relaxations with the learned potential PET-MAD and D3(BJ), 2 runs (145 atoms): 228 to 987 s each on 8 vCPUs (AMD EPYC).", "r²SCAN+rVV10 relaxation in our DFT code, with the learned potential PET-MAD choosing the steps, 13 runs (145 atoms): 89 to 215 s each on 16 vCPUs (AMD EPYC, Intel Xeon).", "r²SCAN+rVV10 single point in our DFT code, with a search for lower electronic states, 13 runs (145 atoms): 190 to 251 s each on 16 vCPUs (AMD EPYC, Intel Xeon).", "rev-vdW-DF2 single point in our DFT code, with a search for lower electronic states, 2 runs (145 atoms): 94 to 103 s each on 16 vCPUs (AMD EPYC).", "RPBE single point in our DFT code, with a search for lower electronic states, 2 runs (145 atoms): 57 to 76 s each on 16 vCPUs (AMD EPYC).", "HSE06-D3(BJ) single point in our DFT code, with a search for lower electronic states, 2 runs (145 atoms): 20 to 25 s each on one H200."]}